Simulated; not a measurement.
{"material": "P-1 HfZrO₄(001) [baddeleyite (001)] on Pmc2₁ ScAlN₂(010) [wurtzite (10-10)]", "family": "junctions of semiconductors and insulators", "design": {"substrate": "ScAlN2", "film": "HfZrO4", "fit": 1}, "method": "One abrupt interface between two stoichiometric slabs in vacuum, at 0 K, with the film strained to the substrate. Indices are on the axes of each space group's standard setting. Each crystal was relaxed beforehand in r²SCAN+rVV10 in VASP. The learned potential PET-MAD ranked its faces and endings, and with D3 chose the arrangement, and but for magnetic metals and some other magnets set the film's thinning and inner displacements and each slab's far face, which DFT holds as they are. r²SCAN+rVV10 in our DFT code (PAW, 480 eV, dipole correction) relaxed up to 6 Å on each side of the interface, and the same atoms of each slab alone, for up to three pairs of endings. The values are those of the pair with the highest work of separation less the cost of its two cuts, which is the potential's less what the bare slabs gain in DFT. Band edges are those of the unstrained bulk crystals in HSE06, plus any spin–orbit shift from r²SCAN in VASP, lined up by the atoms' potentials in each slab's middle, and followed to the interface along any field there.", "check_against_measurements": {"summary": "The valence offsets were compared with published measurements on 103 pairs, whatever face was measured, and the conduction offsets on 40, many of them derived from measured gaps. They were 0.91 and 0.93 eV off (root mean square). Half of the valence offsets were within 0.38 eV, but 19 missed by over 1 eV, and the worst by 3.9 eV. Sorted afterwards, those with a face that is said to be made neutral by a partly filled plane, or with a warning of a field, did no better than predicting no change, and those with a gap of over 6 eV were about 1.2 eV off. The work and the dipole are unchecked. About a fifth of the library was added after this comparison: most of its magnets, ordered alloys and semimetals, every crystal of over 24 atoms, and those with Pr, Nd or a noble gas.", "properties": {"valence offset": {"bar": "missed, with a mean error in a change of 0.92 eV, against a bar of 0.35 and 1.76 for predicting no change", "least_change_taken_as_resolved": "0.95 eV"}, "conduction offset": {"bar": "missed, with a mean error in a change of 0.70 eV, against a bar of 0.35 and 1.42 for predicting no change", "least_change_taken_as_resolved": "0.95 eV"}}}, "warnings": ["Under this face, ScAlN₂'s ordered cell has planes with unlike shares of Sc and Al, where a random alloy's are alike. So its bare levels and the values belong to this ordering and ending, and needn't be the alloy's.", "ScAlN₂ is a small ordered cell, which stands for a crystal whose mixed atoms are usually disordered. Its gap and band edges may differ from a random one's by a few tenths of an eV.", "HfZrO₄ is a small ordered cell, which stands for a crystal whose mixed atoms are usually disordered. Its gap and band edges may differ from a random one's by a few tenths of an eV.", "Nothing tests how far the two crystals would react in time, or whether this interface could be grown. Other faces, endings or oxygen contents can give very different values."], "caution": "Some of these results are doubtful; see the notes after them.", "substrate": {"formula": "ScAlN2", "space_group": "Pmc2_1", "lattice_lengths_A": [3.322, 5.916, 4.934], "face": "(010)", "cells_in_the_ending": 1, "outer_planes_before_relaxing": "ScN, AlN at 1.0 Å, AlN at 2.8 Å", "on_the_relaxed_bare_face": "each element's outermost atom lies at a depth of 0.0 Å for Sc, 0.0 Å for N and 0.9 Å for Al", "hse06_gap_eV": 4.21, "r2scan_rvv10_gap_without_spin_orbit_coupling_eV": 3.37, "spin_orbit_coupling_included": false, "bare_ionisation_energy_eV": 4.51, "bare_electron_affinity_eV": 0.3}, "film": {"formula": "HfZrO4", "space_group": "P-1", "lattice_lengths_A": [5.118, 5.194, 5.295], "face": "(001)", "cells_in_the_ending": 1, "outer_planes_before_relaxing": "O, ZrO at 0.8 Å, HfO at 1.6 Å, O₂ at 2.5 Å (the cut goes through a plane of O₂, and leaves it partly filled, with O)", "on_the_relaxed_bare_face": "each element's outermost atom lies at a depth of 0.0 Å for O, 0.9 Å for Zr and 1.2 Å for Hf", "note": "The lattice lengths are the unstrained crystal's, and the bare levels the strained film's.", "hse06_gap_eV": 5.37, "r2scan_rvv10_gap_without_spin_orbit_coupling_eV": 4.29, "spin_orbit_coupling_included": true, "bare_ionisation_energy_eV": 8.35, "bare_electron_affinity_eV": 2.98}, "fit": "2 cells of HfZrO₄(001) on 3 of ScAlN₂(010), with [100] along [001], in 49.2 Å² and 192 atoms; the film is strained by −3.6% and −4.1% in the plane and +3.7% along its normal", "values": {"valence_offset_eV": -2.02, "conduction_offset_eV": -0.86, "work_of_separation_J_per_m2": 2.38, "shortest_distance_across_A": 2.07, "interface_dipole_eV": 1.81, "alignment": "staggered (type II), with the lower conduction edge in HfZrO₄ and the higher valence edge in ScAlN₂"}, "standard_errors": {}, "definitions": {"valence_offset_eV": "The film's valence edge less the substrate's.", "conduction_offset_eV": "The film's conduction edge less the substrate's.", "work_of_separation_J_per_m2": "The energy to part the interface into two relaxed slabs, with the film still strained.", "shortest_distance_across_A": "The shortest distance between an atom of the substrate and one of the film.", "interface_dipole_eV": "How far joining raises the film's levels against the substrate's, from where a common vacuum level puts them."}, "search": ["the learned potential PET-MAD, with D3's dispersion, relaxed 32 placings of 2 pairs of endings, and has a work of separation of 2.42 J/m² for this one", "ScAlN₂ ends, before relaxing and in one cell of its face, in ScN, AlN at 1.0 Å, AlN at 2.8 Å", "HfZrO₄ ends, before relaxing and in one cell of its face, in O, ZrO at 0.8 Å, HfO at 1.6 Å, O₂ at 2.5 Å (the cut goes through a plane of O₂, and leaves it partly filled, with O)", "ScAlN₂'s indices are on its ordered cell's axes, and its (010) is the (10-10) face of its parent wurtzite", "HfZrO₄'s indices are on its ordered cell's axes, and its (001) is the (001) face of its parent baddeleyite"], "other_endings": ["in the same DFT with HfZrO₄ ending in O, HfO at 0.8 Å, ZrO at 1.5 Å, O₂ at 2.5 Å (the cut goes through a plane of O₂, and leaves it partly filled, with O), which ranks 0.09 J/m² behind: valence offset −2.19 eV, conduction offset −1.03 eV, dipole +1.76 eV and work of separation 2.32 J/m², with a bare ionisation energy of 8.46 eV for HfZrO₄ and O–Sc nearest across (its joined cell's furthest atom, of O, moved 0.88 Å)"], "bonding": "shortest distance across 2.07 Å (O–Sc, the film's atom first); contacts within 1.17 times their covalent radii and 0.7 Å of both atoms' shortest: O–Sc 10.2 per nm² at 2.07–2.44 Å, Zr–N 4.1 per nm² at 2.20–2.22 Å", "structure": {"cell_A": [[0.0, 4.934, 0.0], [-9.965, 0.0, 0.0], [0.0, 0.0, 57.6]], "symbols": "Sc N Al N N Al N Sc Sc N Al N N Al N Sc Sc N Al N N Al N Sc Sc N Al N N Al N Sc Sc N Al N N Al N Sc Sc N Al N N Al N Sc Sc N Al N N Al N Sc Sc N Al N N Al N Sc Sc N Al N N Al N Sc Sc N Al N N Al N Sc Sc N Al N N Al N Sc Sc N Al N N Al N Sc O O Zr Hf O O O O Hf Zr O O O O Zr Hf O O O O Hf Zr O O O O Zr Hf O O O O Hf Zr O O O O Zr Hf O O O O Hf Zr O O O O Zr Hf O O O O Hf Zr O O O O Zr Hf O O O O Hf Zr O O O O Zr Hf O O O O Hf Zr O O O O Zr Hf O O O O Hf Zr O O", "substrate_atoms": 96, "positions_from_the_learned_potential_A": [[-6.65, 4.9, 6.63], [-6.65, 2.86, 6.65], [-4.99, 2.43, 7.49], [-4.99, 0.51, 7.64], [-4.99, 2.97, 9.3], [-4.99, 4.84, 9.42], [-6.65, 0.31, 10.33], [-6.65, 2.47, 10.38], [-6.64, 0.0, 12.45], [-6.64, 2.77, 12.49], [-4.98, 2.38, 13.42], [-4.98, 0.5, 13.54], [-4.98, 2.96, 15.19], [-4.98, 4.84, 15.31], [-6.64, 0.31, 16.24], [-6.64, 2.47, 16.29], [-6.64, 0.0, 18.36], [-6.64, 2.77, 18.41], [-4.98, 2.38, 19.34], [-4.98, 0.5, 19.46], [-4.98, 2.96, 21.11], [-4.98, 4.84, 21.23], [-6.64, 0.31, 22.15], [-6.64, 2.47, 22.2], [-6.69, 4.93, 24.28], [-6.68, 2.76, 24.31], [-4.99, 2.36, 25.19], [-5.01, 0.48, 25.29], [-4.98, 2.94, 26.93], [-4.93, 4.82, 27.06], [-6.53, 0.14, 28.2], [-6.59, 2.49, 28.06], [-3.33, 4.9, 6.63], [-3.33, 2.86, 6.65], [-1.67, 2.43, 7.49], [-1.67, 0.51, 7.64], [-1.67, 2.97, 9.3], [-1.67, 4.84, 9.42], [-3.33, 0.31, 10.33], [-3.33, 2.47, 10.38], [-3.32, 0.0, 12.45], [-3.32, 2.77, 12.49], [-1.66, 2.38, 13.42], [-1.66, 0.5, 13.54], [-1.66, 2.96, 15.19], [-1.66, 4.84, 15.31], [-3.32, 0.31, 16.24], [-3.32, 2.47, 16.29], [-3.32, 0.0, 18.36], [-3.32, 2.77, 18.41], [-1.66, 2.38, 19.34], [-1.66, 0.5, 19.46], [-1.66, 2.96, 21.11], [-1.66, 4.84, 21.23], [-3.32, 0.31, 22.15], [-3.32, 2.47, 22.2], [-3.32, 0.01, 24.25], [-3.32, 2.77, 24.29], [-1.65, 2.4, 25.21], [-1.64, 0.53, 25.31], [-1.66, 3.05, 26.95], [-1.72, 4.93, 27.09], [-3.36, 0.44, 27.89], [-3.3, 2.49, 28.06], [-0.01, 4.9, 6.63], [-0.01, 2.86, 6.65], [-8.31, 2.43, 7.49], [-8.31, 0.51, 7.64], [-8.31, 2.97, 9.3], [-8.31, 4.84, 9.42], [-0.0, 0.31, 10.33], [-0.0, 2.47, 10.38], [0.0, 0.0, 12.45], [0.0, 2.77, 12.49], [-8.3, 2.38, 13.42], [-8.3, 0.5, 13.54], [-8.3, 2.96, 15.19], [-8.3, 4.84, 15.31], [0.0, 0.31, 16.24], [0.0, 2.47, 16.29], [0.0, 0.0, 18.36], [0.0, 2.77, 18.41], [-8.3, 2.38, 19.34], [-8.3, 0.5, 19.46], [-8.3, 2.96, 21.11], [-8.3, 4.84, 21.23], [0.0, 0.31, 22.15], [0.0, 2.47, 22.2], [-9.93, 0.02, 24.29], [-9.94, 2.78, 24.31], [-8.32, 2.38, 25.3], [-8.3, 0.5, 25.47], [-8.32, 2.96, 27.08], [-8.31, 4.85, 27.26], [-0.08, 0.41, 28.14], [-0.09, 2.56, 28.15], [-2.01, 1.58, 50.97], [-4.5, 3.81, 50.74], [-0.72, 0.37, 50.07], [-3.18, 2.68, 49.77], [-1.97, 4.14, 49.16], [-4.27, 1.17, 48.85], [-1.77, 1.59, 48.31], [-4.07, 3.52, 47.91], [-2.88, 0.14, 47.38], [-5.37, 2.33, 46.99], [-1.59, 3.87, 46.5], [-4.31, 0.77, 46.02], [-1.88, 1.28, 45.66], [-4.65, 3.07, 45.05], [-0.79, 4.71, 44.68], [-3.28, 1.89, 44.24], [-2.17, 3.52, 43.85], [-4.35, 0.36, 43.24], [-1.8, 0.89, 42.97], [-3.97, 2.66, 42.36], [-2.88, 4.3, 41.97], [-5.36, 1.48, 41.54], [-1.5, 3.12, 41.16], [-4.29, 4.88, 40.54], [-1.88, 0.48, 40.26], [-4.66, 2.24, 39.64], [-0.8, 3.87, 39.26], [-3.29, 1.06, 38.83], [-2.19, 2.69, 38.44], [-4.36, 4.47, 37.83], [-1.81, 0.06, 37.56], [-3.98, 1.83, 36.94], [-2.89, 3.47, 36.56], [-5.37, 0.65, 36.13], [-1.51, 2.29, 35.74], [-4.29, 4.06, 35.15], [-1.88, 4.61, 34.72], [-4.6, 1.43, 34.24], [-0.78, 3.04, 33.85], [-3.29, 0.28, 33.31], [-2.13, 1.92, 32.87], [-4.35, 3.66, 32.54], [-1.9, 4.38, 31.71], [-4.2, 1.05, 31.41], [-3.07, 2.72, 31.16], [-5.59, 0.12, 30.23], [-1.7, 2.02, 29.83], [-4.3, 3.47, 29.77], [-6.99, 1.58, 50.97], [-9.49, 3.81, 50.74], [-5.7, 0.37, 50.07], [-8.16, 2.68, 49.77], [-6.95, 4.14, 49.16], [-9.26, 1.17, 48.85], [-6.76, 1.59, 48.31], [-9.05, 3.52, 47.91], [-7.86, 0.14, 47.38], [-0.39, 2.33, 46.99], [-6.57, 3.87, 46.5], [-9.29, 0.77, 46.02], [-6.87, 1.28, 45.66], [-9.63, 3.07, 45.05], [-5.77, 4.71, 44.68], [-8.26, 1.89, 44.24], [-7.16, 3.52, 43.85], [-9.33, 0.36, 43.24], [-6.79, 0.89, 42.97], [-8.95, 2.66, 42.36], [-7.86, 4.3, 41.97], [-0.38, 1.48, 41.54], [-6.48, 3.12, 41.16], [-9.27, 4.88, 40.54], [-6.86, 0.48, 40.26], [-9.64, 2.24, 39.64], [-5.78, 3.87, 39.26], [-8.27, 1.06, 38.83], [-7.17, 2.69, 38.44], [-9.34, 4.47, 37.83], [-6.8, 0.06, 37.56], [-8.97, 1.83, 36.94], [-7.87, 3.47, 36.56], [-0.39, 0.65, 36.13], [-6.49, 2.29, 35.74], [-9.27, 4.08, 35.16], [-6.85, 4.61, 34.74], [-9.59, 1.45, 34.26], [-5.73, 3.04, 33.86], [-8.26, 0.29, 33.38], [-7.17, 1.98, 32.95], [-9.32, 3.71, 32.59], [-6.88, 4.44, 31.73], [-9.19, 1.09, 31.45], [-8.04, 2.76, 31.21], [-0.55, 0.23, 30.3], [-6.57, 2.06, 30.08], [-9.34, 3.49, 29.9]], "relaxed_positions_A": [[-6.65, 4.9, 6.63], [-6.65, 2.86, 6.65], [-4.99, 2.43, 7.49], [-4.99, 0.51, 7.64], [-4.99, 2.97, 9.3], [-4.99, 4.84, 9.42], [-6.65, 0.31, 10.33], [-6.65, 2.47, 10.38], [-6.64, 0.0, 12.45], [-6.64, 2.77, 12.49], [-4.98, 2.38, 13.42], [-4.98, 0.5, 13.54], [-4.98, 2.96, 15.19], [-4.98, 4.84, 15.31], [-6.64, 0.31, 16.24], [-6.64, 2.47, 16.29], [-6.64, 0.0, 18.36], [-6.64, 2.77, 18.41], [-4.98, 2.38, 19.34], [-4.98, 0.5, 19.46], [-4.98, 2.96, 21.11], [-4.98, 4.84, 21.23], [-6.64, 0.31, 22.15], [-6.64, 2.47, 22.2], [-6.68, 4.93, 24.28], [-6.67, 2.77, 24.32], [-4.99, 2.36, 25.19], [-5.01, 0.48, 25.3], [-4.97, 2.93, 26.94], [-4.92, 4.81, 27.07], [-6.52, 0.13, 28.21], [-6.58, 2.46, 28.07], [-3.33, 4.9, 6.63], [-3.33, 2.86, 6.65], [-1.67, 2.43, 7.49], [-1.67, 0.51, 7.64], [-1.67, 2.97, 9.3], [-1.67, 4.84, 9.42], [-3.33, 0.31, 10.33], [-3.33, 2.47, 10.38], [-3.32, 0.0, 12.45], [-3.32, 2.77, 12.49], [-1.66, 2.38, 13.42], [-1.66, 0.5, 13.54], [-1.66, 2.96, 15.19], [-1.66, 4.84, 15.31], [-3.32, 0.31, 16.24], [-3.32, 2.47, 16.29], [-3.32, 0.0, 18.36], [-3.32, 2.77, 18.41], [-1.66, 2.38, 19.34], [-1.66, 0.5, 19.46], [-1.66, 2.96, 21.11], [-1.66, 4.84, 21.23], [-3.32, 0.31, 22.15], [-3.32, 2.47, 22.2], [-3.31, 0.0, 24.25], [-3.32, 2.78, 24.29], [-1.65, 2.4, 25.22], [-1.63, 0.53, 25.31], [-1.65, 3.04, 26.96], [-1.72, 4.92, 27.1], [-3.35, 0.43, 27.9], [-3.3, 2.48, 28.07], [-0.01, 4.9, 6.63], [-0.01, 2.86, 6.65], [-8.31, 2.43, 7.49], [-8.31, 0.51, 7.64], [-8.31, 2.97, 9.3], [-8.31, 4.84, 9.42], [-0.0, 0.31, 10.33], [-0.0, 2.47, 10.38], [0.0, 0.0, 12.45], [0.0, 2.77, 12.49], [-8.3, 2.38, 13.42], [-8.3, 0.5, 13.54], [-8.3, 2.96, 15.19], [-8.3, 4.84, 15.31], [0.0, 0.31, 16.24], [0.0, 2.47, 16.29], [0.0, 0.0, 18.36], [0.0, 2.77, 18.41], [-8.3, 2.38, 19.34], [-8.3, 0.5, 19.46], [-8.3, 2.96, 21.11], [-8.3, 4.84, 21.23], [0.0, 0.31, 22.15], [0.0, 2.47, 22.2], [-9.93, 0.01, 24.29], [-9.93, 2.79, 24.32], [-8.31, 2.38, 25.3], [-8.3, 0.49, 25.48], [-8.31, 2.95, 27.09], [-8.31, 4.83, 27.26], [-0.08, 0.4, 28.15], [-0.09, 2.56, 28.16], [-2.03, 1.57, 50.97], [-4.52, 3.8, 50.74], [-0.74, 0.36, 50.07], [-3.2, 2.67, 49.77], [-1.99, 4.12, 49.16], [-4.29, 1.16, 48.85], [-1.8, 1.58, 48.31], [-4.09, 3.51, 47.91], [-2.9, 0.13, 47.38], [-5.39, 2.32, 46.99], [-1.61, 3.86, 46.5], [-4.33, 0.76, 46.02], [-1.9, 1.27, 45.65], [-4.67, 3.06, 45.05], [-0.81, 4.7, 44.67], [-3.3, 1.88, 44.24], [-2.2, 3.51, 43.85], [-4.37, 0.35, 43.24], [-1.82, 0.88, 42.97], [-3.99, 2.65, 42.35], [-2.9, 4.29, 41.97], [-5.38, 1.47, 41.54], [-1.52, 3.11, 41.16], [-4.31, 4.87, 40.54], [-1.9, 0.47, 40.26], [-4.68, 2.23, 39.64], [-0.82, 3.86, 39.26], [-3.31, 1.04, 38.83], [-2.21, 2.68, 38.44], [-4.38, 4.46, 37.83], [-1.83, 0.05, 37.55], [-4.0, 1.82, 36.94], [-2.91, 3.46, 36.56], [-5.39, 0.64, 36.12], [-1.53, 2.28, 35.74], [-4.32, 4.05, 35.17], [-1.9, 4.6, 34.73], [-4.62, 1.42, 34.25], [-0.79, 3.04, 33.84], [-3.3, 0.28, 33.3], [-2.14, 1.91, 32.88], [-4.34, 3.65, 32.56], [-1.89, 4.35, 31.75], [-4.2, 1.05, 31.41], [-3.07, 2.72, 31.16], [-5.6, 0.11, 30.23], [-1.69, 2.03, 29.84], [-4.3, 3.46, 29.78], [-7.01, 1.57, 50.97], [-9.51, 3.8, 50.74], [-5.72, 0.36, 50.07], [-8.18, 2.67, 49.77], [-6.97, 4.12, 49.16], [-9.28, 1.16, 48.85], [-6.78, 1.58, 48.31], [-9.07, 3.51, 47.91], [-7.88, 0.13, 47.38], [-0.41, 2.32, 46.99], [-6.59, 3.86, 46.5], [-9.31, 0.76, 46.02], [-6.89, 1.27, 45.65], [-9.65, 3.06, 45.05], [-5.79, 4.7, 44.67], [-8.28, 1.88, 44.24], [-7.18, 3.51, 43.85], [-9.35, 0.35, 43.24], [-6.81, 0.88, 42.97], [-8.98, 2.65, 42.35], [-7.88, 4.29, 41.97], [-0.4, 1.47, 41.54], [-6.5, 3.11, 41.16], [-9.29, 4.87, 40.54], [-6.88, 0.47, 40.26], [-9.66, 2.23, 39.64], [-5.8, 3.86, 39.26], [-8.29, 1.04, 38.83], [-7.19, 2.68, 38.44], [-9.36, 4.46, 37.83], [-6.82, 0.05, 37.55], [-8.99, 1.82, 36.94], [-7.89, 3.46, 36.56], [-0.41, 0.64, 36.12], [-6.51, 2.28, 35.74], [-9.29, 4.06, 35.18], [-6.87, 4.6, 34.76], [-9.61, 1.44, 34.26], [-5.74, 3.03, 33.86], [-8.27, 0.3, 33.38], [-7.18, 1.96, 32.97], [-9.32, 3.7, 32.61], [-6.87, 4.42, 31.76], [-9.19, 1.09, 31.44], [-8.04, 2.76, 31.22], [-0.56, 0.22, 30.29], [-6.57, 2.06, 30.1], [-9.33, 3.49, 29.91]], "largest_force_eV_per_A": 0.009}, "notes_on_the_results": {"warnings": ["In the slab of HfZrO₄, the elements' potentials have shifted from the bulk's by amounts that differ by 0.45 eV, and their mean places its edges.", "HfZrO₄'s bare levels, and so the dipole, are those of its partly filled plane, and may be far from a real surface's. So may the line-up, where the crystals hardly bond."]}, "run_times": ["structure search with the learned potential PET-MAD and D3 (192 atoms): 371 s on 16 vCPUs (AMD EPYC).", "r²SCAN+rVV10 potentials and edges of a bulk crystal in our DFT code, 2 runs (8 to 12 atoms): 4 to 6 s each on 16 vCPUs (AMD EPYC).", "HSE06 band edges of a bulk crystal in our DFT code, 2 runs (8 to 12 atoms): 5 to 9 s each on 16 vCPUs (AMD EPYC).", "r²SCAN+rVV10 relaxation of a slab in our DFT code, 5 runs (96 to 192 atoms): 83 to 643 s each on 16 vCPUs (AMD EPYC).", "r²SCAN+rVV10 single point of a slab in our DFT code, 5 runs (96 to 192 atoms): 35 to 201 s each on 16 vCPUs (AMD EPYC)."]}